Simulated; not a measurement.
{"series": "Au clusters on bare Ge(100), with buckled dimers (p(2×2))", "what_changes": "the number of atoms", "about": "These values are gathered from the members' own records, and the series may have further members that aren't given here. A pair of members is compared in the methods that have both. The methods disagree on it if two put it in opposite orders, each by more than any stated margin, and it's otherwise too close to tell if one is within that margin. Signs are counted likewise. A percentage is null where the mean size is within the margin. Agreement between methods doesn't show that they're right.", "quantities": [{"quantity": "heaped less flat, for the whole cluster (positive if flat is lower), in eV", "methods_and_checks": ["Slab DFT in our DFT code, on the lowest flat and heaped clusters that a search with learned potentials and DFT found. Each semilocal method relaxed those, and any hybrid's or VASP's values are single points. A positive binding is a gain. One that breaks or much stretches a bond of the slab counts as reacted, and is used only where no other was found, or where most clusters react. A cluster is heaped if an atom sits on top of others, or stands over 1.2 Å above one and clearly further from the slab, so an upright one counts. Any other is called flat, and can be tilted, puckered or even three-dimensional. Either may be a saddle. This method missed our own marks against measurements. In r²SCAN+rVV10, dimers' binding on metals had a median error of 47% (0.09 eV; always guessing the measured median gives 34%), too strong in 6 of 14, with the right sign in 10 of 11 changes over 0.1 eV. Lone atoms' binding, nearly all on metals, had a median error of 26% (0.53 eV; always guessing the measured median gives 15%), too strong in 21 of 26, with the right sign in 48 of 62 changes over 0.1 eV. Whether the flat cluster of six is the lower gave the observed wetting in 50 of 59 pairs, and wrongly said 'wets' in 9 and 'does not wet' in 0, while guessing that metals alone are wetted gets 50. No nitride, silica or passivated face was among these. The search can miss a form's lowest cluster, and the slab, its mesh or a sheet's cell can be too small. A search of twice the effort from another seed, on 25 random pairs whose surface mostly stays intact, ended over 0.1 eV lower for 8 of 129 structures and as much higher for 1 (by at most 1.2 eV, or 11% of that one's binding against free atoms). It found 6 forms that the first hadn't, and missed 3. With a denser mesh (and a metal one layer thicker) or a wider sheet, the binding per atom of 12 clusters of four against free atoms moved by at most 0.09 eV (2%). Heaped less flat moved by at most 0.11 eV (10% of its mean size), but for one case whose new search missed the lowest heap, by 2.0 eV."], "members": [{"member": "2 atoms", "note": "In PBEsol and rev-vdW-DF2 its lone adatom is another, from a wider search. Its own record lists doubts.", "r²SCAN+rVV10": 1.91, "PBEsol": 1.54, "rev-vdW-DF2": 1.59, "HSE06+D3(BJ)": 1.64}, {"member": "3 atoms", "note": "Its heaped form reaches 1.3 Å deeper than the flat one, into the surface or a hollow of it, and so isn't a mound on top. A reacted structure lies 0.3 eV lower in r²SCAN+rVV10. In PBEsol and rev-vdW-DF2 its lone adatom is another, from a wider search. Its own record lists doubts.", "r²SCAN+rVV10": 0.71, "PBEsol": 0.65}, {"member": "4 atoms", "note": "Its flat form's atoms differ in height by 1.1 Å, so that form isn't a level layer. A reacted structure lies 0.5 eV lower in r²SCAN+rVV10. In PBEsol and rev-vdW-DF2 its lone adatom is another, from a wider search. Its own record lists doubts.", "r²SCAN+rVV10": 0.55, "PBEsol": 0.59, "rev-vdW-DF2": 0.4, "HSE06+D3(BJ)": 0.59}, {"member": "5 atoms", "note": "A reacted structure lies 0.6 eV lower in r²SCAN+rVV10. In PBEsol and rev-vdW-DF2 its lone adatom is another, from a wider search. Its own record lists doubts.", "r²SCAN+rVV10": 0.36, "PBEsol": 0.69}, {"member": "6 atoms", "note": "A reacted structure lies 0.6 eV lower in r²SCAN+rVV10. In PBEsol and rev-vdW-DF2 its lone adatom is another, from a wider search. Its own record lists doubts.", "r²SCAN+rVV10": 0.75, "PBEsol": 0.72, "rev-vdW-DF2": 0.7, "HSE06+D3(BJ)": 0.68}], "agreement": {"margin": 0.05, "all methods": {"on_each_member's_sign": {"agree": 5, "disagree": 0}, "on_each_pair's_order": {"agree": 6, "disagree": 1, "too_close_to_tell": 3}}, "PBEsol against r²SCAN+rVV10": {"on_each_member's_sign": {"agree": 5, "disagree": 0}, "on_each_pair's_order": {"agree": 6, "disagree": 1, "too_close_to_tell": 3}, "mean_difference": -0.018, "mean_absolute_difference_as_percent_of_the_mean_size": 19.4, "mean_absolute_difference_in_changes_between_members_as_percent_of_their_mean_size": 45.5}, "rev-vdW-DF2 against r²SCAN+rVV10": {"on_each_member's_sign": {"agree": 3, "disagree": 0}, "on_each_pair's_order": {"agree": 3, "disagree": 0}, "mean_difference": -0.173, "mean_absolute_difference_as_percent_of_the_mean_size": 16.2, "mean_absolute_difference_in_changes_between_members_as_percent_of_their_mean_size": 19.9}, "HSE06+D3(BJ) against r²SCAN+rVV10": {"on_each_member's_sign": {"agree": 3, "disagree": 0}, "on_each_pair's_order": {"agree": 3, "disagree": 0}, "mean_difference": -0.1, "mean_absolute_difference_as_percent_of_the_mean_size": 11.8, "mean_absolute_difference_in_changes_between_members_as_percent_of_their_mean_size": 22.8}}}, {"quantity": "binding of the last atom, against a lone adatom, in eV", "methods_and_checks": ["Slab DFT in our DFT code, on the lowest flat and heaped clusters that a search with learned potentials and DFT found. Each semilocal method relaxed those, and any hybrid's or VASP's values are single points. A positive binding is a gain. One that breaks or much stretches a bond of the slab counts as reacted, and is used only where no other was found, or where most clusters react. A cluster is heaped if an atom sits on top of others, or stands over 1.2 Å above one and clearly further from the slab, so an upright one counts. Any other is called flat, and can be tilted, puckered or even three-dimensional. Either may be a saddle. This method missed our own marks against measurements. In r²SCAN+rVV10, dimers' binding on metals had a median error of 47% (0.09 eV; always guessing the measured median gives 34%), too strong in 6 of 14, with the right sign in 10 of 11 changes over 0.1 eV. Lone atoms' binding, nearly all on metals, had a median error of 26% (0.53 eV; always guessing the measured median gives 15%), too strong in 21 of 26, with the right sign in 48 of 62 changes over 0.1 eV. Whether the flat cluster of six is the lower gave the observed wetting in 50 of 59 pairs, and wrongly said 'wets' in 9 and 'does not wet' in 0, while guessing that metals alone are wetted gets 50. No nitride, silica or passivated face was among these. The search can miss a form's lowest cluster, and the slab, its mesh or a sheet's cell can be too small. A search of twice the effort from another seed, on 25 random pairs whose surface mostly stays intact, ended over 0.1 eV lower for 8 of 129 structures and as much higher for 1 (by at most 1.2 eV, or 11% of that one's binding against free atoms). It found 6 forms that the first hadn't, and missed 3. With a denser mesh (and a metal one layer thicker) or a wider sheet, the binding per atom of 12 clusters of four against free atoms moved by at most 0.09 eV (2%). Heaped less flat moved by at most 0.11 eV (10% of its mean size), but for one case whose new search missed the lowest heap, by 2.0 eV."], "members": [{"member": "2 atoms", "note": "In PBEsol and rev-vdW-DF2 its lone adatom is another, from a wider search. Its own record lists doubts.", "r²SCAN+rVV10": 0.18, "PBEsol": -0.16, "rev-vdW-DF2": -0.07, "HSE06+D3(BJ)": 0.17}, {"member": "3 atoms", "note": "Its heaped form reaches 1.3 Å deeper than the flat one, into the surface or a hollow of it, and so isn't a mound on top. A reacted structure lies 0.3 eV lower in r²SCAN+rVV10. In PBEsol and rev-vdW-DF2 its lone adatom is another, from a wider search. Its own record lists doubts.", "r²SCAN+rVV10": 0.3, "PBEsol": 0.4, "rev-vdW-DF2": 0.25}, {"member": "4 atoms", "note": "Its flat form's atoms differ in height by 1.1 Å, so that form isn't a level layer. A reacted structure lies 0.5 eV lower in r²SCAN+rVV10. In PBEsol and rev-vdW-DF2 its lone adatom is another, from a wider search. Its own record lists doubts.", "r²SCAN+rVV10": 0.36, "PBEsol": 0.45, "rev-vdW-DF2": 0.06}, {"member": "5 atoms", "note": "A reacted structure lies 0.6 eV lower in r²SCAN+rVV10. In PBEsol and rev-vdW-DF2 its lone adatom is another, from a wider search. Its own record lists doubts.", "r²SCAN+rVV10": 0.55, "PBEsol": 0.48}, {"member": "6 atoms", "note": "A reacted structure lies 0.6 eV lower in r²SCAN+rVV10. In PBEsol and rev-vdW-DF2 its lone adatom is another, from a wider search. Its own record lists doubts.", "r²SCAN+rVV10": 0.73, "PBEsol": 0.43}], "agreement": {"margin": 0.05, "all methods": {"on_each_member's_sign": {"agree": 4, "disagree": 1}, "on_each_pair's_order": {"agree": 5, "disagree": 1, "too_close_to_tell": 4}}, "PBEsol against r²SCAN+rVV10": {"on_each_member's_sign": {"agree": 4, "disagree": 1}, "on_each_pair's_order": {"agree": 5, "disagree": 0, "too_close_to_tell": 5}, "mean_difference": -0.104, "mean_absolute_difference_as_percent_of_the_mean_size": 42.5, "mean_absolute_difference_in_changes_between_members_as_percent_of_their_mean_size": 94.1}, "rev-vdW-DF2 against r²SCAN+rVV10": {"on_each_member's_sign": {"agree": 2, "disagree": 1}, "on_each_pair's_order": {"agree": 2, "disagree": 1}, "mean_difference": -0.2, "mean_absolute_difference_as_percent_of_the_mean_size": 71.4, "mean_absolute_difference_in_changes_between_members_as_percent_of_their_mean_size": 138.9}}}, {"quantity": "energy per atom over the bulk metal, in eV", "methods_and_checks": ["Slab DFT in our DFT code, on the lowest flat and heaped clusters that a search with learned potentials and DFT found. Each semilocal method relaxed those, and any hybrid's or VASP's values are single points. A positive binding is a gain. One that breaks or much stretches a bond of the slab counts as reacted, and is used only where no other was found, or where most clusters react. A cluster is heaped if an atom sits on top of others, or stands over 1.2 Å above one and clearly further from the slab, so an upright one counts. Any other is called flat, and can be tilted, puckered or even three-dimensional. Either may be a saddle. This method missed our own marks against measurements. In r²SCAN+rVV10, dimers' binding on metals had a median error of 47% (0.09 eV; always guessing the measured median gives 34%), too strong in 6 of 14, with the right sign in 10 of 11 changes over 0.1 eV. Lone atoms' binding, nearly all on metals, had a median error of 26% (0.53 eV; always guessing the measured median gives 15%), too strong in 21 of 26, with the right sign in 48 of 62 changes over 0.1 eV. Whether the flat cluster of six is the lower gave the observed wetting in 50 of 59 pairs, and wrongly said 'wets' in 9 and 'does not wet' in 0, while guessing that metals alone are wetted gets 50. No nitride, silica or passivated face was among these. The search can miss a form's lowest cluster, and the slab, its mesh or a sheet's cell can be too small. A search of twice the effort from another seed, on 25 random pairs whose surface mostly stays intact, ended over 0.1 eV lower for 8 of 129 structures and as much higher for 1 (by at most 1.2 eV, or 11% of that one's binding against free atoms). It found 6 forms that the first hadn't, and missed 3. With a denser mesh (and a metal one layer thicker) or a wider sheet, the binding per atom of 12 clusters of four against free atoms moved by at most 0.09 eV (2%). Heaped less flat moved by at most 0.11 eV (10% of its mean size), but for one case whose new search missed the lowest heap, by 2.0 eV."], "members": [{"member": "2 atoms", "note": "In PBEsol and rev-vdW-DF2 its lone adatom is another, from a wider search. Its own record lists doubts.", "r²SCAN+rVV10": 0.59, "PBEsol": 0.66, "rev-vdW-DF2": 0.47}, {"member": "3 atoms", "note": "Its heaped form reaches 1.3 Å deeper than the flat one, into the surface or a hollow of it, and so isn't a mound on top. A reacted structure lies 0.3 eV lower in r²SCAN+rVV10. In PBEsol and rev-vdW-DF2 its lone adatom is another, from a wider search. Its own record lists doubts.", "r²SCAN+rVV10": 0.52, "PBEsol": 0.5, "rev-vdW-DF2": 0.38}, {"member": "4 atoms", "note": "Its flat form's atoms differ in height by 1.1 Å, so that form isn't a level layer. A reacted structure lies 0.5 eV lower in r²SCAN+rVV10. In PBEsol and rev-vdW-DF2 its lone adatom is another, from a wider search. Its own record lists doubts.", "r²SCAN+rVV10": 0.47, "PBEsol": 0.41, "rev-vdW-DF2": 0.38}, {"member": "5 atoms", "note": "A reacted structure lies 0.6 eV lower in r²SCAN+rVV10. In PBEsol and rev-vdW-DF2 its lone adatom is another, from a wider search. Its own record lists doubts.", "r²SCAN+rVV10": 0.41, "PBEsol": 0.34}, {"member": "6 atoms", "note": "A reacted structure lies 0.6 eV lower in r²SCAN+rVV10. In PBEsol and rev-vdW-DF2 its lone adatom is another, from a wider search. Its own record lists doubts.", "r²SCAN+rVV10": 0.33, "PBEsol": 0.31, "rev-vdW-DF2": 0.26}], "agreement": {"margin": 0.04, "all methods": {"on_each_member's_sign": {"agree": 5, "disagree": 0}, "on_each_pair's_order": {"agree": 8, "disagree": 0, "too_close_to_tell": 2}}, "PBEsol against r²SCAN+rVV10": {"on_each_member's_sign": {"agree": 5, "disagree": 0}, "on_each_pair's_order": {"agree": 9, "disagree": 0, "too_close_to_tell": 1}, "mean_difference": -0.02, "mean_absolute_difference_as_percent_of_the_mean_size": 10.3, "mean_absolute_difference_in_changes_between_members_as_percent_of_their_mean_size": 50.8}, "rev-vdW-DF2 against r²SCAN+rVV10": {"on_each_member's_sign": {"agree": 4, "disagree": 0}, "on_each_pair's_order": {"agree": 5, "disagree": 0, "too_close_to_tell": 1}, "mean_difference": -0.105, "mean_absolute_difference_as_percent_of_the_mean_size": 22.0, "mean_absolute_difference_in_changes_between_members_as_percent_of_their_mean_size": 28.9}}}]}